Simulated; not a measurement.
{"material": "amorphous Ge₂₇Ga₁₅Si₇Se₅₁", "family": "chalcogenide glasses", "design": {"Ge": 27, "As": 0, "Sb": 0, "Si": 7, "Ga": 15, "chalcogens": {"Se": 100}}, "nominal_atomic_percent": {"Ge": 27, "Ga": 15, "Si": 7, "Se": 51.0}, "method": "One small cell of this glass, which a learned potential quenched from the melt. r²SCAN-D3 in the DFT code relaxed the atoms without spin, in a cell whose volume the potential had set, and HSE06 was run on the result. A gap lies between a cell's highest filled and lowest empty levels at Γ. The gap without tail states leaves about four orbitals per hundred atoms out of each band. The formation energy is from the elements' crystals, with no correction. The quench is many orders of magnitude faster than any real melt's, and the glass has no hydrogen or pores, so a deposited film may be denser or lighter. This composition may crystallise or unmix when it is really melted. In tests r²SCAN-D3 lowered the potential's resting cells by 20 to 75 meV/atom, so the potential's structures are approximate.", "check_against_measurements": "None of these values has been checked against measurements.", "atoms_in_the_cell": {"Ga": 12, "Ge": 22, "Se": 41, "Si": 6}, "shows_crystalline_order": false, "formation_energy_ev_per_atom": -0.277, "r2scan_gap_ev": 0.707, "r2scan_gap_without_tail_states_ev": 1.618, "hse06_gap_ev": 1.021, "hse06_gap_without_tail_states_ev": 2.012, "relaxation": {"converged": true, "steps": 34, "energy_change_ev": -4.687, "largest_force_left_ev_per_angstrom": 0.036}, "structure_from_the_learned_potential": {"cubic_cell_side_angstrom": 12.946, "positions_angstrom": {"Ga": [[7.14, 5.927, 7.506], [5.554, 3.169, 10.465], [5.911, 9.751, 6.073], [8.873, 2.971, 2.986], [10.222, 3.721, 6.181], [3.572, 1.705, 10.125], [10.977, 5.431, 9.62], [4.195, 10.749, 2.497], [8.243, 4.501, 0.159], [11.305, 10.277, 3.543], [9.387, 7.282, 1.834], [6.797, 2.295, 7.311]], "Ge": [[5.44, 5.277, 9.111], [3.603, 0.525, 7.949], [2.001, 6.757, 10.201], [1.247, 0.614, 7.295], [9.029, 8.028, 10.545], [4.376, 10.96, 7.746], [2.597, 9.297, 3.755], [7.094, 9.133, 9.363], [0.351, 2.863, 7.745], [11.219, 9.169, 10.085], [2.231, 9.947, 11.729], [3.957, 7.65, 0.857], [11.215, 10.864, 8.164], [12.578, 12.826, 10.998], [3.708, 6.995, 4.541], [9.068, 11.239, 12.787], [0.749, 12.156, 5.381], [1.036, 12.315, 2.932], [12.119, 4.466, 3.161], [3.501, 4.373, 7.896], [9.741, 5.877, 11.719], [5.176, 7.584, 9.957]], "Se": [[6.903, 1.64, 3.092], [4.408, 2.441, 6.573], [7.532, 2.216, 9.527], [11.208, 6.718, 0.442], [1.678, 7.622, 12.515], [2.054, 10.2, 5.929], [12.636, 7.291, 9.247], [7.909, 9.014, 0.779], [5.913, 7.346, 5.651], [9.309, 6.79, 8.285], [9.769, 12.614, 9.106], [7.793, 4.13, 5.987], [10.573, 2.15, 4.437], [0.493, 9.948, 2.381], [2.358, 3.531, 0.472], [2.275, 0.276, 11.697], [1.814, 3.552, 9.572], [4.387, 5.06, 3.21], [11.687, 5.607, 5.496], [12.149, 10.473, 11.905], [0.891, 6.251, 2.576], [12.766, 0.837, 1.464], [8.078, 5.319, 2.49], [3.298, 0.251, 2.404], [10.987, 3.204, 8.494], [2.262, 5.992, 6.501], [6.213, 11.463, 9.604], [4.451, 10.055, 0.138], [9.606, 8.519, 3.969], [5.494, 6.69, 12.129], [7.363, 0.238, 6.254], [1.26, 3.069, 4.125], [8.207, 9.823, 7.127], [0.507, 11.824, 8.857], [6.837, 12.474, 12.899], [3.227, 9.018, 9.474], [6.385, 10.883, 3.808], [6.059, 3.281, 12.933], [9.722, 11.784, 2.298], [9.507, 2.298, 0.64], [11.37, 11.611, 5.582]], "Si": [[7.314, 1.505, 0.883], [1.937, 1.303, 0.774], [2.298, 4.508, 2.565], [8.275, 10.053, 2.791], [0.666, 4.419, 5.939], [7.89, 11.93, 8.037]]}}, "structure_relaxed_by_dft": {"cubic_cell_side_angstrom": 12.946, "positions_angstrom": {"Ga": [[7.179, 5.99, 7.572], [5.7, 3.002, 10.473], [6.13, 9.397, 6.792], [8.785, 3.132, 3.01], [10.352, 3.818, 6.32], [3.662, 1.639, 10.04], [10.813, 5.462, 9.71], [3.377, 11.499, 1.919], [8.041, 4.581, 0.149], [10.879, 10.467, 3.695], [9.258, 7.316, 1.954], [7.072, 2.245, 7.409]], "Ge": [[5.679, 5.279, 9.375], [3.809, 0.394, 7.899], [1.715, 6.447, 11.016], [1.491, 0.418, 7.008], [8.991, 8.146, 10.336], [4.483, 10.874, 8.145], [3.593, 9.726, 3.657], [6.812, 8.928, 9.36], [0.552, 2.731, 7.64], [11.241, 9.355, 10.002], [2.194, 9.983, 11.255], [3.658, 8.108, 0.884], [11.4, 10.576, 7.705], [12.562, 12.914, 10.68], [3.964, 7.152, 3.272], [8.809, 11.039, 0.227], [0.996, 12.074, 4.883], [0.96, 11.726, 2.347], [12.03, 4.082, 3.2], [3.788, 4.521, 7.962], [9.44, 6.059, 11.696], [5.142, 7.449, 10.468]], "Se": [[6.91, 1.705, 3.133], [4.67, 2.542, 6.738], [7.759, 2.115, 9.642], [10.971, 6.871, 0.436], [1.393, 8.154, 12.839], [2.327, 10.211, 5.689], [12.621, 7.131, 9.602], [7.398, 8.823, 1.137], [6.108, 7.206, 5.838], [9.428, 6.857, 8.193], [10.174, 12.427, 8.854], [7.995, 4.146, 6.109], [10.611, 2.314, 4.375], [12.61, 9.737, 2.355], [1.678, 3.755, 0.492], [2.193, 0.41, 11.626], [2.012, 3.549, 9.387], [4.533, 4.34, 3.046], [11.88, 5.574, 5.453], [12.073, 10.777, 11.841], [1.534, 6.498, 2.962], [12.809, 0.753, 1.451], [7.872, 5.374, 2.51], [3.692, 0.979, 2.044], [11.201, 3.148, 8.527], [2.556, 5.87, 6.395], [6.572, 11.438, 9.622], [4.242, 10.305, 12.848], [9.385, 8.459, 4.144], [4.808, 6.432, 12.583], [7.54, 0.258, 6.237], [1.227, 3.011, 4.093], [8.585, 9.955, 6.861], [0.69, 11.715, 8.628], [6.869, 12.608, 12.817], [3.009, 8.103, 9.523], [5.95, 10.603, 4.304], [5.966, 3.295, 12.918], [9.013, 11.738, 2.716], [9.431, 2.492, 0.654], [11.569, 12.03, 5.348]], "Si": [[7.28, 1.583, 0.911], [1.92, 1.485, 0.713], [2.44, 4.453, 2.58], [7.734, 9.858, 3.161], [0.904, 4.423, 5.932], [8.175, 11.875, 7.946]]}}, "run_times": ["a learned potential's quench at 0.5 K/ps in LAMMPS, 4 melts to a run, 4 runs (400 atoms): 4,908 to 6,961 s each on 4 vCPUs (AMD EPYC, Intel Xeon).", "a learned potential's quench of 6 small cells in LAMMPS (81 atoms): 269 s on 4 vCPUs (AMD EPYC).", "r²SCAN-D3 relaxation, 6 runs (78 to 82 atoms): 155 to 306 s each on 16 vCPUs (AMD EPYC, Intel Xeon).", "r²SCAN-D3 single point, 6 runs (78 to 82 atoms): 9 to 32 s each on 16 vCPUs (AMD EPYC, Intel Xeon).", "HSE06 single point, 6 runs (78 to 82 atoms): 24 to 44 s each on 16 vCPUs (AMD EPYC)."]}